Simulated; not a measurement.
{"formula": "LaAs5", "space_group": "P2_1/m", "property": "effective masses", "method": {"name": "r²SCAN without spin–orbit coupling or phonons, as the bare bands' conductivity masses, averaged over each edge's carriers at 300 K", "program": "The DFT code and BoltzTraP2 26.3.1"}, "notes": ["A carrier's mass is the harmonic mean over directions.", "The distance to the next band is the least at one k-point, among the states within 0.1 eV of the edge."], "caution": "Some of these results are doubtful; see the notes after them.", "structure": {"cell": {"a": 5.926, "b": 10.431, "c": 10.048, "beta": 105.26}, "sites": [["La", "2e", 0.0907, 0.25, 0.4465], ["La", "2e", 0.1451, 0.25, 0.988], ["As", "2e", 0.5521, 0.25, 0.3516], ["As", "2e", 0.6012, 0.25, 0.8754], ["As", "4f", 0.0693, 0.536, 0.846], ["As", "4f", 0.1383, 0.5447, 0.3824], ["As", "4f", 0.4563, 0.5824, 0.8201], ["As", "4f", 0.4942, 0.5999, 0.3199]], "relaxed_in": "r²SCAN", "starting_structure": "a guess, made by putting other elements into another crystal's structure, and relaxing or resizing it with learned potentials"}, "values": {"electron_mass_mₑ": 0.5, "electron_masses_by_direction_mₑ": {"along b": 0.34, "at 10° from the normal to the ab plane": 0.36, "at 10° from a": 3.6}, "electron_density_of_states_mass_mₑ": 0.69, "effective_density_of_conduction_states_at_300_K_per_cm3": 1.4e+19, "conduction_bottom_at": "Γ", "distance_to_the_next_conduction_band_eV": 0.24, "hole_mass_mₑ": 0.66, "hole_masses_by_direction_mₑ": {"along b": 0.35, "at 6° from c": 0.98, "at 6° from the normal to the bc plane": 1.6}, "hole_density_of_states_mass_mₑ": 0.77, "effective_density_of_valence_states_at_300_K_per_cm3": 1.7e+19, "valence_top_at": "Γ", "distance_to_the_next_valence_band_eV": 0.36}, "ground_state": {"method": "r²SCAN", "program": "dft", "energy_above_hull_meV_per_atom": 27, "magnetic_order": "none"}, "notes_on_the_results": {"notes": ["The gap of these bands, 0.21 eV, is well under HSE06's with spin–orbit coupling, 0.44, so their edges may be other states than the real ones, or have other shapes.", "The remaining notes are on the crystal's structure and ground state.", "The crystal's distortion is lost on k-points that miss the zone's boundary, so those of its relaxation were chosen to include that boundary. In our tests on four trihalides with paired chains, that left the semilocal gap about 0.1 eV too wide.", "In r²SCAN, a gap as narrow as this crystal's is often half the real one, or less."], "on_the_method": {"known_error": "These bands' gap is far from HSE06's, which our tests don't cover, and a light band's mass can then be off by a factor of two or more."}}, "run_times": {"this_property": ["r²SCAN single point with band energies, 6 runs (24 atoms, 45 k-points): from 14 s (bands at 36 k-points) to 3.2 min (bands at 320 k-points) on 16 vCPUs, summing to 9.9 min.", "BoltzTraP2, band interpolation and Boltzmann transport (24 atoms, 5 bands, 743 irreducible k-points): 15 s on 4 vCPUs (AMD EPYC).", "Together these used 2.7 vCPU-hours."]}}